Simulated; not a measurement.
{"reaction": "SiF4 + HBr → SiBrF3 + HF", "what": "Protolysis in the gas: the Br of HBr takes the place of F on Si, and that leaves with its H.", "about": "One reaction of two uncharged molecules in the gas. The first is a precursor for atomic layer or chemical vapour deposition, a fragment of one or the product of its earlier exchanges, and the other a co-reactant, etchant, by-product or radical that it may meet. Such reactions run where doses overlap, and are only analogues of those on a surface. The reaction was listed by rule, so the same pair may react faster in another way, and its molecules may never have been made. Each is taken as a monomer, though some, such as BH3 and many of Al's, dimerise. Formulas show which atoms are joined, and no multiple bonds.", "method": {"program": "PySCF 2.15.1, in Gaussian basis sets with density fitting. Elements beyond Kr have scalar-relativistic core potentials, and lighter ones no relativity.", "search": "The learned potential OrbMol-v2 searched each molecule's shapes, conformers and spins. It sought the path from random guesses with the bonds half made, and by drawing the free molecules together, and followed each saddle down on both sides. Isomers of one complex are taken to interconvert freely.", "structures": "The lowest few forms of each molecule and the lowest path's saddles were relaxed in ωB97X-D3(BJ), in def2-TZVP with def2-SVP on C and H. So were that path's intermediates, and the reactants' complex and the deepest one where the potential binds them by over 34 kJ/mol, in one whole spin. That functional also gave the harmonic vibrations (by finite differences), the dipoles, the Mayer bond orders and the Hirshfeld charges, whose free atoms are spherical, spin-restricted Hartree–Fock ones.", "energies": "Single points on those structures in def2-TZVPD, with no counterpoise correction. ωB97M-V is the main method, and each molecule has the spin that is lowest in it. Open shells are unrestricted, and so is a singlet saddle, pair's complex or molecule with a partly filled d shell, where ωB97X-D3(BJ) finds that lower. Those states were tested for stability only in that functional, from which the others start. The d⁰ molecules of Cr, Ru and Os were tested too, unless a doubt says otherwise, but are taken as open shells only where all four functionals prefer that by 8 kJ/mol or more, since exact exchange favours it. Other singlet molecules are restricted and untested. r²SCAN has no exact exchange, and usually puts barriers too low. Spin–orbit coupling is left out, but for the levels of free O, OH and halogen atoms, which are from separate first-order PBE0 runs in our DFT code.", "CCSD(T)": "On restricted Hartree–Fock orbitals with a frozen core, in def2-TZVPP, plus MP2's change on going to def2-QZVPP. It isn't extrapolated to a complete basis. Transition metals' outer s and p shells, and the d shells of Ga to Br and In to I, are correlated in these valence bases with no counterpoise correction, which overbinds their saddles and complexes (by up to 26 kJ/mol, or 39%, in a few tests in MP2).", "thermal_terms": "Ideal gases at 1 bar, of rigid rotors with unscaled harmonic vibrations, each in one conformer. The entropy of modes under about 100 cm⁻¹ is damped by Grimme's formula. All the methods share these terms.", "rates": "Transition-state theory from the free reactants over each saddle, with Eckart's tunnelling. That is in series with their meeting, as hard spheres 5 Å across, and with the products' parting, by detailed balance with such a meeting (or for a single product, with its falling apart at kT/h). They're forward rates, in the limit of high pressure, with any complex in a steady state. An error of 10 kJ/mol changes one eightfold at 300 °C. The shared entropies' error can be tenfold too, and isn't in the spread."}, "known_errors": ["Against measurements on small molecules, ωB97M-V missed three of our five marks. Its reaction enthalpies are off by 7 kJ/mol on average (8%) in 27 cases with no transition metal, which passed, and by 20 (24%) in 14 with one, which missed. Its 16 rates of abstraction are off threefold on average, which passed. Its 12 other rates are off twentyfold, and their changes between like cases by 106%, which missed. The worst are its only two of transition metals: Ti(NMe2)4 with NH3 is ten million times too slow, for no known reason, and Fe(CO)4 with H2, which changes spin, 20,000 times too fast. Its 20 activation energies are off by 7 kJ/mol (42%), which missed. In that order CCSD(T), which lacks that Ti case, is off by 6%, 16%, elevenfold, eightfold and 21%. Four more cases have no calculated rate. Nearly all the rates are of silanes and germanes, and none is of Mo, W, Ru, Rh or Ir, nor of an exchange between centres, a silylation, an addition to an oxo or a transfer of O.", "In 47 random cases with a rate, most of them small, a separate search from other random starts gave one over ten times higher in 1 (2%), by 300,000 times, and over ten times lower in 2.", "DFT refines only the potential's lowest saddle for a stage, unless that fails. "], "molecules": {"SiF4": {"spin": "singlet", "reacting_bonds": ["Si–F 1.57 Å, order 1.20"], "charges_e": ["Si +0.69"], "dipole_D": 0.0, "symmetry_number": 12}, "HBr": {"spin": "singlet", "reacting_bonds": ["H–Br 1.42 Å, order 0.99"], "dipole_D": 0.95, "symmetry_number": 1}, "SiBrF3": {"spin": "singlet", "reacting_bonds": ["Si–Br 2.16 Å, order 1.27"], "charges_e": ["Si +0.56"], "dipole_D": 0.78, "symmetry_number": 3}, "HF": {"spin": "singlet", "reacting_bonds": ["H–F 0.93 Å, order 0.97"], "dipole_D": 1.9, "symmetry_number": 1}}, "reaction_enthalpy_at_298_K_kJ_mol": {"ωB97M-V": 64.6, "PW6B95-D3(BJ)": 64.4, "PBE0-D3(BJ)": 58.1, "r²SCAN-D4": 67.5, "CCSD(T)": 69.6, "range": "11.5 kJ/mol, 18% of their mean size", "signs": "agree"}, "of_which_zero_point_kJ_mol": 3.5, "reaction_entropy_at_298_K_J_mol_K": 10.6, "ωB97M-V_reaction_free_energy_at_1_bar_kJ_mol": {"100 °C": 60.7, "200 °C": 59.5, "300 °C": 58.2, "400 °C": 56.9}, "paths": [{"whole_spin": "singlet", "tries": 192, "path": "The lowest found. A lower one may exist.", "stages": [{"saddle_between": "the reactants' complex and the products' complex, by descents in DFT", "imaginary_mode_cm-1": "577i", "enthalpy_over_the_free_reactants_at_298_K_kJ_mol": {"ωB97M-V": 159.0, "PW6B95-D3(BJ)": 157.7, "PBE0-D3(BJ)": 148.7, "r²SCAN-D4": 144.9, "CCSD(T)": 176.7, "range": "31.8 kJ/mol, 20% of their mean size", "signs": "agree"}, "of_which_zero_point_kJ_mol": 0.7, "entropy_at_298_K_J_mol_K": -122.9, "parting": ["Si–F 1.81 Å, order 0.69", "H–Br 1.69 Å, order 0.49"], "forming": ["Si–Br 2.50 Å, order 0.71", "H–F 1.14 Å, order 0.46"], "charge_on_the_first_reactants_atoms_e": -0.08, "structure_Å": "F 0.00 0.00 0.00; Si 0.22 -1.55 -0.23; F -1.29 -1.96 -0.47; F 1.06 -1.77 -1.54; F 1.57 -1.44 0.97; Br 0.51 -3.83 0.76; H 1.52 -2.55 1.20"}]}], "rates": {"°C": [100, 200, 300, 400], "log10_rate_constant_cm3_per_molecule_and_s": {"ωB97M-V": [-35.0, -30.2, -27.0, -24.8], "PW6B95-D3(BJ)": [-34.9, -30.1, -26.9, -24.7], "PBE0-D3(BJ)": [-33.6, -29.1, -26.1, -24.0], "r²SCAN-D4": [-33.1, -28.7, -25.8, -23.7], "CCSD(T)": [-37.5, -32.2, -28.7, -26.2], "range": [4.4, 3.5, 2.9, 2.5]}, "ωB97M-V_log10_chance_per_collision": [-25.5, -20.8, -17.7, -15.4], "ωB97M-V_limited_at_300_°C_by": "a saddle", "ωB97M-V_tunnelling_factor_at_the_highest_saddle": [1.2, 1.1, 1.1, 1.1]}, "run_times": ["search over shapes, conformers and spins, with the learned potential OrbMol-v2, 4 runs (2 to 5 atoms): 12 to 18 s each on 4 vCPUs (AMD EPYC).", "ωB97X-D3(BJ) relaxations and vibrations, and single points in four functionals, in PySCF, 2 runs (5 atoms): 58 to 114 s each on 8 vCPUs (AMD EPYC).", "ωB97X-D3(BJ) relaxations and vibrations, and single points in four functionals, in PySCF, 2 runs (2 atoms): 10 s each on 4 vCPUs (AMD EPYC).", "search for a reaction's path, with the learned potential OrbMol-v2, 2 runs (7 atoms): 115 to 199 s each on 16 vCPUs (AMD EPYC).", "ωB97X-D3(BJ) saddle search and vibrations, and single points in four functionals, in PySCF (7 atoms): 505 s on 8 vCPUs (AMD EPYC).", "CCSD(T) in a triple-zeta basis, and MP2 in that and a quadruple-zeta one, in PySCF, 3 runs (5 to 7 atoms): 86 to 721 s each on 8 vCPUs (AMD EPYC, Intel Xeon).", "CCSD(T) in a triple-zeta basis, and MP2 in that and a quadruple-zeta one, in PySCF, 2 runs (2 atoms): 4 to 6 s each on 4 vCPUs (AMD EPYC)."]}